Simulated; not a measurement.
{"series": "Paramagnetic pairs with Sc on a site of Mg in rock-salt MgO, at the charge 0", "what_changes": "its partner (a small v is a vacancy)", "about": "These values are gathered from the members' own records, and the series may have further members that aren't given here. A pair of members is compared in the methods that have both. The methods disagree on it if two put it in opposite orders, each by more than any stated margin, and it's otherwise too close to tell if one is within that margin. Signs are counted likewise. A percentage is null where the mean size is within the margin. Agreement between methods doesn't show that they're right.", "quantities": [{"quantity": "the principal hyperfine coupling of ²⁵Mg, for the shell and along the axis where it's largest in HSE06, in MHz", "methods_and_checks": ["These are calculated by DFT in VASP, in HSE06, a dielectric-dependent PBE0, r²SCAN and PBEsol, all at HSE06's static structure, with no spin–orbit coupling. Even in the hybrids, a small isotropic part can be off by tens of per cent or more for that reason, as each record's tests on radicals show. Each cell has one k-point. For the same spin density a coupling goes as 1/S. Against measured couplings, HSE06's median error in size was 7% for nuclei other than transition-metal guests' own, which passed our check, and 39% for those, which missed it: d³ and d⁵ ions were too small, and the d⁷ and d⁸ ions of Co, Ni and Cu too large."], "members": [{"member": "F_O, S = 1", "note": "another state is close", "HSE06": -36.9, "DD-PBE0": -37.6, "r²SCAN": -34.5, "PBEsol": -30.3}, {"member": "Sc_Mg, S = 1", "HSE06": -0.57, "DD-PBE0": -0.55, "r²SCAN": -0.45, "PBEsol": -1.15}, {"member": "v_Mg, S = 1/2", "HSE06": 6.38, "DD-PBE0": 5.99, "r²SCAN": 4.9, "PBEsol": 3.2}, {"member": "v_O, S = 1/2", "HSE06": -23.6, "DD-PBE0": -21.8, "r²SCAN": -28.1, "PBEsol": -29.5}], "agreement": {"margin": 1.0, "all methods": {"on_each_member's_sign": {"agree": 3, "disagree": 0, "too_close_to_tell": 1}, "on_each_pair's_order": {"agree": 5, "disagree": 0, "too_close_to_tell": 1}}, "DD-PBE0 against HSE06": {"on_each_member's_sign": {"agree": 3, "disagree": 0, "too_close_to_tell": 1}, "on_each_pair's_order": {"agree": 6, "disagree": 0}, "mean_difference": 0.182, "mean_absolute_difference_as_percent_of_the_mean_size": 4.3, "mean_absolute_difference_in_changes_between_members_as_percent_of_their_mean_size": 5.2}, "r²SCAN against HSE06": {"on_each_member's_sign": {"agree": 3, "disagree": 0, "too_close_to_tell": 1}, "on_each_pair's_order": {"agree": 6, "disagree": 0}, "mean_difference": -0.865, "mean_absolute_difference_as_percent_of_the_mean_size": 12.6, "mean_absolute_difference_in_changes_between_members_as_percent_of_their_mean_size": 14.6}, "PBEsol against HSE06": {"on_each_member's_sign": {"agree": 3, "disagree": 0, "too_close_to_tell": 1}, "on_each_pair's_order": {"agree": 5, "disagree": 0, "too_close_to_tell": 1}, "mean_difference": -0.765, "mean_absolute_difference_as_percent_of_the_mean_size": 24.1, "mean_absolute_difference_in_changes_between_members_as_percent_of_their_mean_size": 26.2}}}, {"quantity": "the principal hyperfine coupling of ¹⁷O, for the shell and along the axis where it's largest in HSE06, in MHz", "methods_and_checks": ["These are calculated by DFT in VASP, in HSE06, a dielectric-dependent PBE0, r²SCAN and PBEsol, all at HSE06's static structure, with no spin–orbit coupling. Even in the hybrids, a small isotropic part can be off by tens of per cent or more for that reason, as each record's tests on radicals show. Each cell has one k-point. For the same spin density a coupling goes as 1/S. Against measured couplings, HSE06's median error in size was 7% for nuclei other than transition-metal guests' own, which passed our check, and 39% for those, which missed it: d³ and d⁵ ions were too small, and the d⁷ and d⁸ ions of Co, Ni and Cu too large."], "members": [{"member": "F_O, S = 1", "note": "another state is close", "HSE06": -56.3, "DD-PBE0": -57.7, "r²SCAN": -53.4, "PBEsol": -47.6}, {"member": "Sc_Mg, S = 1", "HSE06": 5.9, "DD-PBE0": 5.87, "r²SCAN": 1.77, "PBEsol": 5.17}, {"member": "Ti_Mg, S = 3/2", "note": "the PAW file's error in its metal's a is large", "HSE06": 5.32, "DD-PBE0": 5.22, "r²SCAN": 2.06, "PBEsol": 5.18}, {"member": "v_Mg, S = 1/2", "HSE06": -278.0, "DD-PBE0": -302.0, "r²SCAN": -255.0, "PBEsol": -157.0}, {"member": "v_O, S = 1/2", "HSE06": -18.9, "DD-PBE0": -18.8, "r²SCAN": -26.7, "PBEsol": -18.3}], "agreement": {"margin": 1.0, "all methods": {"on_each_member's_sign": {"agree": 5, "disagree": 0}, "on_each_pair's_order": {"agree": 9, "disagree": 0, "too_close_to_tell": 1}}, "DD-PBE0 against HSE06": {"on_each_member's_sign": {"agree": 5, "disagree": 0}, "on_each_pair's_order": {"agree": 9, "disagree": 0, "too_close_to_tell": 1}, "mean_difference": -5.09, "mean_absolute_difference_as_percent_of_the_mean_size": 7.0, "mean_absolute_difference_in_changes_between_members_as_percent_of_their_mean_size": 7.9}, "r²SCAN against HSE06": {"on_each_member's_sign": {"agree": 5, "disagree": 0}, "on_each_pair's_order": {"agree": 9, "disagree": 0, "too_close_to_tell": 1}, "mean_difference": 2.14, "mean_absolute_difference_as_percent_of_the_mean_size": 11.3, "mean_absolute_difference_in_changes_between_members_as_percent_of_their_mean_size": 10.9}, "PBEsol against HSE06": {"on_each_member's_sign": {"agree": 5, "disagree": 0}, "on_each_pair's_order": {"agree": 9, "disagree": 0, "too_close_to_tell": 1}, "mean_difference": 25.9, "mean_absolute_difference_as_percent_of_the_mean_size": 36.0, "mean_absolute_difference_in_changes_between_members_as_percent_of_their_mean_size": 40.1}}}]}